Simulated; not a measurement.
{"material": "R-3m Ba₃As₂O₈(01-12) on R-3m SrCN₂(01-12)", "family": "junctions of semiconductors and insulators", "design": {"substrate": "SrCN2", "film": "Ba3As2O8", "fit": 1}, "method": "One abrupt interface between two stoichiometric slabs in vacuum, at 0 K, with the film strained to the substrate. Indices are on the axes of each space group's standard setting. Each crystal was relaxed beforehand in r²SCAN+rVV10 in VASP. The learned potential PET-MAD ranked its faces and endings, and with D3 chose the arrangement, and but for magnetic metals and some other magnets set the film's thinning and inner displacements and each slab's far face, which DFT holds as they are. r²SCAN+rVV10 in our DFT code (PAW, 480 eV, dipole correction) relaxed up to 6 Å on each side of the interface, and the same atoms of each slab alone, for up to three pairs of endings. The values are those of the pair with the highest work of separation less the cost of its two cuts, which is the potential's less what the bare slabs gain in DFT. Band edges are those of the unstrained bulk crystals in HSE06, plus any spin–orbit shift from r²SCAN in VASP, lined up by the atoms' potentials in each slab's middle, and followed to the interface along any field there.", "check_against_measurements": {"summary": "The valence offsets were compared with published measurements on 103 pairs, whatever face was measured, and the conduction offsets on 40, many of them derived from measured gaps. They were 0.91 and 0.93 eV off (root mean square). Half of the valence offsets were within 0.38 eV, but 19 missed by over 1 eV, and the worst by 3.9 eV. Sorted afterwards, those with a face that is said to be made neutral by a partly filled plane, or with a warning of a field, did no better than predicting no change, and those with a gap of over 6 eV were about 1.2 eV off. The work and the dipole are unchecked. About a fifth of the library was added after this comparison: most of its magnets, ordered alloys and semimetals, every crystal of over 24 atoms, and those with Pr, Nd or a noble gas.", "properties": {"valence offset": {"bar": "missed, with a mean error in a change of 0.92 eV, against a bar of 0.35 and 1.76 for predicting no change", "least_change_taken_as_resolved": "0.95 eV"}, "conduction offset": {"bar": "missed, with a mean error in a change of 0.70 eV, against a bar of 0.35 and 1.42 for predicting no change", "least_change_taken_as_resolved": "0.95 eV"}}}, "known_limit": "Our DFT code often warns that a k-mesh, which is shifted off Γ, lacks the crystal's symmetry. For 107 bulk crystals with that warning, the HSE06 gaps were within 0.1 eV of VASP's. Its effect on the slabs is untested.", "warnings": ["Nothing tests how far the two crystals would react in time, or whether this interface could be grown. Other faces, endings or oxygen contents can give very different values."], "substrate": {"formula": "SrCN2", "space_group": "R-3m", "lattice_lengths_A": [3.952, 3.952, 15.122], "face": "(01-12)", "cells_in_the_ending": 1, "outer_planes_before_relaxing": "N, SrC at 0.5 Å, N at 1.0 Å", "on_the_relaxed_bare_face": "each element's outermost atom lies at a depth of 0.0 Å for N, 0.4 Å for C and 0.4 Å for Sr", "hse06_gap_eV": 4.41, "r2scan_rvv10_gap_without_spin_orbit_coupling_eV": 3.46, "spin_orbit_coupling_included": true, "bare_ionisation_energy_eV": 5.08, "bare_electron_affinity_eV": 0.68}, "film": {"formula": "Ba3As2O8", "space_group": "R-3m", "lattice_lengths_A": [5.752, 5.752, 21.204], "face": "(01-12)", "cells_in_the_ending": 1, "outer_planes_before_relaxing": "BaO, O at 0.5 Å, As at 1.2 Å, BaO₄ at 2.0 Å", "on_the_relaxed_bare_face": "each element's outermost atom lies at a depth of 0.0 Å for O, 0.5 Å for Ba and 1.2 Å for As", "note": "The lattice lengths are the unstrained crystal's, and the bare levels the strained film's.", "hse06_gap_eV": 6.27, "r2scan_rvv10_gap_without_spin_orbit_coupling_eV": 5.1, "spin_orbit_coupling_included": true, "bare_ionisation_energy_eV": 6.78, "bare_electron_affinity_eV": 0.51}, "fit": "1 cell of Ba₃As₂O₈(01-12) on 2 of SrCN₂(01-12), with [2-1-10] along [01-1-1], in 43.7 Å² and 100 atoms; the film is strained by +1.2% and −3.8% in the plane and +1.0% along its normal", "values": {"valence_offset_eV": -1.67, "conduction_offset_eV": 0.2, "work_of_separation_J_per_m2": 0.98, "shortest_distance_across_A": 2.46, "interface_dipole_eV": 0.03, "alignment": "straddling (type I), with the lower conduction edge in SrCN₂ and the higher valence edge in SrCN₂"}, "standard_errors": {}, "definitions": {"valence_offset_eV": "The film's valence edge less the substrate's.", "conduction_offset_eV": "The film's conduction edge less the substrate's.", "work_of_separation_J_per_m2": "The energy to part the interface into two relaxed slabs, with the film still strained.", "shortest_distance_across_A": "The shortest distance between an atom of the substrate and one of the film.", "interface_dipole_eV": "How far joining raises the film's levels against the substrate's, from where a common vacuum level puts them."}, "search": ["the learned potential PET-MAD, with D3's dispersion, relaxed 32 placings, and has a work of separation of 1.03 J/m² for this one", "SrCN₂ ends, before relaxing and in one cell of its face, in N, SrC at 0.5 Å, N at 1.0 Å", "Ba₃As₂O₈ ends, before relaxing and in one cell of its face, in BaO, O at 0.5 Å, As at 1.2 Å, BaO₄ at 2.0 Å"], "other_endings": [], "bonding": "shortest distance across 2.46 Å (O–Sr, the film's atom first); contacts within 1.17 times their covalent radii and 0.7 Å of both atoms' shortest: O–Sr 4.6 per nm² at 2.46–2.55 Å, Ba–N 4.6 per nm² at 2.83–2.92 Å, Ba–C 4.6 per nm² at 3.16–3.36 Å", "structure": {"cell_A": [[0.0, 5.533, 0.0], [-7.904, 0.0, 0.0], [0.0, 0.0, 50.4]], "symbols": "N Sr C N N Sr C N N Sr C N N Sr C N N Sr C N N Sr C N N Sr C N N Sr C N N Sr C N N Sr C N N Sr C N N Sr C N O Ba O As O O Ba O O As O Ba O O Ba O As O O Ba O O As O Ba O O Ba O As O O Ba O O As O Ba O O Ba O As O O Ba O O As O Ba O", "substrate_atoms": 48, "positions_from_the_learned_potential_A": [[-7.9, 2.3, 7.21], [-1.97, 3.84, 7.61], [-3.95, 1.14, 7.56], [-3.95, 5.49, 7.95], [-1.98, 3.76, 10.17], [-3.95, 5.4, 10.61], [-1.98, 2.62, 10.65], [-1.98, 1.5, 11.13], [-0.0, 5.19, 13.24], [-1.98, 1.3, 13.75], [-3.95, 4.07, 13.75], [-3.95, 2.94, 14.26], [-1.98, 1.07, 16.36], [-3.95, 2.71, 16.87], [-1.98, 5.48, 16.87], [-1.98, 4.35, 17.37], [-0.01, 2.48, 19.49], [-1.94, 4.16, 20.02], [-3.95, 1.4, 19.94], [-3.95, 0.26, 20.4], [-1.95, 3.92, 22.69], [-3.98, 0.0, 22.96], [-1.96, 2.76, 23.12], [-2.02, 1.63, 23.58], [-3.95, 2.3, 7.21], [-5.93, 3.84, 7.61], [-7.9, 1.14, 7.56], [-7.9, 5.49, 7.95], [-5.93, 3.76, 10.17], [-7.9, 5.4, 10.61], [-5.93, 2.62, 10.65], [-5.93, 1.5, 11.13], [-3.95, 5.19, 13.24], [-5.93, 1.3, 13.75], [0.0, 4.07, 13.75], [-7.9, 2.94, 14.26], [-5.93, 1.07, 16.36], [0.0, 2.71, 16.87], [-5.93, 5.48, 16.87], [-5.93, 4.35, 17.37], [-3.94, 2.54, 19.49], [-5.96, 4.17, 19.97], [-0.0, 1.39, 20.06], [-0.0, 0.3, 20.62], [-5.98, 3.94, 22.52], [-7.83, 0.04, 23.35], [-5.9, 2.84, 23.07], [-5.81, 1.75, 23.63], [-1.79, 2.37, 43.19], [-2.5, 5.14, 42.7], [-6.93, 2.38, 42.4], [-0.63, 2.37, 41.95], [-4.08, 3.79, 41.11], [-4.08, 0.95, 41.12], [-6.42, 5.14, 40.99], [-0.9, 0.99, 40.98], [-0.91, 3.76, 40.97], [-4.29, 2.37, 40.23], [-5.81, 2.36, 39.49], [-2.51, 5.14, 39.12], [-3.09, 2.36, 39.0], [-7.56, 5.15, 38.55], [-0.27, 2.37, 38.4], [-4.84, 5.12, 38.0], [-6.38, 5.13, 37.33], [-1.88, 0.97, 36.63], [-1.94, 3.79, 36.66], [-4.25, 2.37, 36.49], [-6.61, 3.77, 36.35], [-6.56, 0.95, 36.32], [-2.11, 5.14, 35.65], [-3.65, 5.09, 34.95], [-0.35, 2.37, 34.62], [-0.93, 5.17, 34.42], [-5.42, 2.34, 34.0], [-6.0, 5.13, 33.81], [-2.71, 2.43, 33.49], [-4.24, 2.37, 32.78], [-7.64, 3.73, 32.08], [-7.7, 1.02, 32.1], [-2.1, 5.13, 31.94], [-4.47, 1.0, 31.8], [-4.41, 3.72, 31.77], [-7.87, 2.37, 31.1], [-1.51, 2.39, 30.42], [-6.08, 5.13, 30.05], [-6.7, 2.35, 29.87], [-3.23, 5.15, 29.44], [-3.84, 2.37, 29.29], [-0.49, 5.13, 28.87], [-2.05, 5.14, 28.21], [-5.54, 0.97, 27.38], [-5.51, 3.78, 27.51], [-7.85, 2.41, 27.42], [-2.27, 3.73, 27.33], [-2.26, 1.03, 27.34], [-5.71, 5.09, 26.45], [-7.24, 5.01, 25.75], [-3.79, 2.35, 25.68], [-4.45, 5.03, 25.31]], "relaxed_positions_A": [[-7.9, 2.3, 7.21], [-1.97, 3.84, 7.61], [-3.95, 1.14, 7.56], [-3.95, 5.49, 7.95], [-1.98, 3.76, 10.17], [-3.95, 5.4, 10.61], [-1.98, 2.62, 10.65], [-1.98, 1.5, 11.13], [0.0, 5.19, 13.24], [-1.98, 1.3, 13.75], [-3.95, 4.07, 13.75], [-3.95, 2.94, 14.26], [-1.98, 1.07, 16.36], [-3.95, 2.71, 16.87], [-1.98, 5.48, 16.87], [-1.98, 4.35, 17.37], [-0.01, 2.47, 19.49], [-1.94, 4.15, 20.0], [-3.95, 1.39, 19.94], [-3.95, 0.24, 20.39], [-1.95, 3.91, 22.67], [-3.98, 0.0, 22.94], [-1.96, 2.76, 23.12], [-2.01, 1.63, 23.59], [-3.95, 2.3, 7.21], [-5.93, 3.84, 7.61], [-7.9, 1.14, 7.56], [-7.9, 5.49, 7.95], [-5.93, 3.76, 10.17], [-7.9, 5.4, 10.61], [-5.93, 2.62, 10.65], [-5.93, 1.5, 11.13], [-3.95, 5.19, 13.24], [-5.93, 1.3, 13.75], [0.0, 4.07, 13.75], [-7.9, 2.94, 14.26], [-5.93, 1.07, 16.36], [0.0, 2.71, 16.87], [-5.93, 5.48, 16.87], [-5.93, 4.35, 17.37], [-3.95, 2.54, 19.49], [-5.96, 4.16, 19.96], [-0.0, 1.38, 20.06], [-0.0, 0.29, 20.63], [-5.96, 3.93, 22.51], [-7.84, 0.03, 23.34], [-5.9, 2.83, 23.06], [-5.82, 1.74, 23.63], [-1.78, 2.37, 43.17], [-2.49, 5.14, 42.68], [-6.92, 2.38, 42.38], [-0.62, 2.37, 41.93], [-4.07, 3.79, 41.09], [-4.07, 0.95, 41.1], [-6.41, 5.14, 40.96], [-0.9, 0.99, 40.95], [-0.9, 3.76, 40.94], [-4.28, 2.37, 40.2], [-5.8, 2.36, 39.47], [-2.51, 5.14, 39.1], [-3.09, 2.36, 38.98], [-7.55, 5.15, 38.53], [-0.26, 2.38, 38.38], [-4.83, 5.12, 37.98], [-6.37, 5.13, 37.3], [-1.87, 0.97, 36.61], [-1.93, 3.79, 36.63], [-4.24, 2.37, 36.46], [-6.6, 3.77, 36.32], [-6.55, 0.95, 36.3], [-2.1, 5.14, 35.63], [-3.64, 5.09, 34.92], [-0.34, 2.37, 34.59], [-0.92, 5.17, 34.4], [-5.41, 2.34, 33.98], [-6.0, 5.13, 33.79], [-2.7, 2.43, 33.46], [-4.23, 2.37, 32.75], [-7.63, 3.73, 32.06], [-7.69, 1.02, 32.08], [-2.09, 5.13, 31.91], [-4.46, 1.0, 31.77], [-4.41, 3.72, 31.74], [-7.86, 2.37, 31.07], [-1.5, 2.39, 30.41], [-6.08, 5.13, 30.01], [-6.69, 2.35, 29.84], [-3.24, 5.15, 29.43], [-3.83, 2.37, 29.26], [-0.5, 5.13, 28.87], [-2.06, 5.14, 28.2], [-5.53, 0.98, 27.37], [-5.51, 3.78, 27.51], [-7.86, 2.4, 27.4], [-2.27, 3.73, 27.32], [-2.26, 1.03, 27.32], [-5.71, 5.1, 26.44], [-7.24, 5.0, 25.75], [-3.8, 2.36, 25.65], [-4.46, 5.03, 25.3]], "largest_force_eV_per_A": 0.075}, "run_times": ["structure search with the learned potential PET-MAD and D3 (100 atoms): 373 s on 16 vCPUs (AMD EPYC).", "r²SCAN+rVV10 potentials and edges of a bulk crystal in our DFT code, 2 runs (4 to 13 atoms): 8 s each on 16 vCPUs (AMD EPYC).", "HSE06 band edges of a bulk crystal in our DFT code, 2 runs (4 to 13 atoms): 6 to 15 s each on 16 vCPUs (AMD EPYC).", "r²SCAN+rVV10 relaxation of a slab in our DFT code, 3 runs (48 to 100 atoms): 45 to 171 s each on 16 vCPUs (AMD EPYC, Intel Xeon).", "r²SCAN+rVV10 single point of a slab in our DFT code, 3 runs (48 to 100 atoms): 36 to 86 s each on 16 vCPUs (AMD EPYC, Intel Xeon)."]}